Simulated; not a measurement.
{"subject": "Diffusion of Pd along the Σ3 (111)[1-10] symmetric tilt boundary of Cu (fcc)", "series": ["Solutes and the host's own atoms diffusing along the Σ3 (111)[1-10] symmetric tilt boundary of Cu (fcc), in which the moving element changes", "Diffusion of Pd along grain boundaries of Cu (fcc), in which the boundary changes", "Diffusion of Pd along the Σ3 (111)[1-10] symmetric tilt boundary of metals, in which the host changes"], "method": "Plane-wave PAW r²SCAN, at a cutoff of 450 eV, with no spin–orbit coupling, zero-point energy, tunnelling or entropy. The periodic cell has 144 sites and one defect, 8.8 Å from its images. Its size is fixed, as are the atoms at its second boundary, 12.4 Å away. The perfect crystal's cell has 108 sites, and meshes that are about as dense. A learned potential proposed the defect's forms and the hops between them, some of several atoms at once, within about 4.5 Å of the boundary. An optimiser of ours then relaxed on r²SCAN's forces the forms that might be lowest, and the forms and saddles of the lowest routes, aiming at 0.03 eV/Å, on 6 k-points and with a Gaussian smearing of 0.25 eV. Those runs had no spin. Hops in which atoms pass from site to site in a ring round the cell were left out. Each relaxed hop was traced from end to end, in steps that move no atom by more than about 1 Å, so a short one may have no points but its ends and its top. No frequencies were calculated. Each energy is a single point on 35 k-points, with a search for lower electronic states, extrapolated from a smearing of 0.15 eV. There the program solves a few k-points and interpolates to the rest, and the search's trials take a coarser mesh. The other methods are such single points on r²SCAN's deciding structures, on 35 k-points, scaled to their own volume of Cu: PBEsol (360 eV, lengths × 0.9964) and RPBE (360 eV, lengths × 1.0269). Lengths, charges and moments are r²SCAN's. A route is a chain of hops that carries Pd on without end, at least partly along the named direction, and its migration barrier is its highest point over that defect's lowest form. A guest and its vacancy or extra atom travel together, within about half the cell's width, so routes on which they part are left out. Each activation energy counts from the lowest state in its own cell, so where the boundary binds the mover it can have a higher one than the crystal and still carry more. An activation energy adds the cost of forming that defect from the lowest state of Pd in the same cell, with the host's atoms taken from or given to the perfect crystal.", "known_errors": "In random cases without a gap, a second search, twice as hard and on another potential, changed the easiest direction's value by 0.03 eV on average (2% of the mean value), and by over 0.1 eV in 4 of 32, and the other direction's by 0.02 eV on average (1% of the mean value), and by over 0.1 eV in 3 of 32. In tests, mostly of metals' grain boundaries, a new search in a cell of about twice the area changed the easiest direction's value by 0.15 eV on average (8% of the mean value), and by over 0.1 eV in 7 of 12, and the other direction's by 0.13 eV on average (6% of the mean value), and by over 0.1 eV in 3 of 11. One ordered boundary or interface at 0 K isn't a real one, which is more disordered and has many routes.", "lab_check": "This sort missed its lab check, of activation energies in metals. Differences between guests in one metal were off by 0.41 eV, or 148% of their measured size. Differences between metals' self-diffusion were off by 0.50 eV, or 54% of their measured size. Most guests' measurements are of the triple product, which includes segregation, and were compared with the route's top over the guest in the perfect crystal. The median of three of our higher-energy boundaries stood for a polycrystal. Each was taken in its easiest direction, though a real polycrystal needs the harder ones too.", "clean_boundary": {"method": "r²SCAN", "crystal": "fcc", "sigma": 3, "disorientation_deg": 60.0, "energy_J_m2": 0.024, "excess_volume_A": -0.0, "work_of_separation_J_m2": 3.15, "roomiest_hole_radius_A": 1.79, "roomiest_hole_radius_in_the_bulk_A": 1.79, "repeat_in_coincidence_cells": 1, "found_by": "A search of 3,379 trials on interatomic potentials, ranked by the learned PET-MAD, varied the grains' slide, the boundary's number of atoms and its repeat, at the crystal's composition. r²SCAN relaxed the lowest candidates, and this is the lowest of those that ended soundly, or the simplest that ties with it."}, "in_the_perfect_crystal": [{"defect": "Pd on a site", "searched": {"PET-MAD": {"starts": 5, "forms": 1}, "r²SCAN": {"forms": 1}}, "forms": [{"form": "A", "Pd": {"neighbours_A": {"Cu": [2.57, 2.57, 2.57, 2.57, 2.57, 2.57, 2.57, 2.57, 2.57, 2.57, 2.57, 2.58]}, "next_atom_beyond_those_A": 3.57, "Voronoi_volume_A3": 12.0, "from_the_nearest_Cu_site_A": 0.0, "Bader_charge_e": -0.41}, "over_the_lowest_form_eV": {"r²SCAN": 0.0}}], "lowest_form_over_the_lowest_state_of_Pd_here_eV": {"r²SCAN": 0.0, "PBEsol": 0.0, "RPBE": 0.0}}, {"defect": "Pd in place of Cu, with one Cu vacancy", "searched": {"PET-MAD": {"starts": 20, "forms": 6, "paths": 8}, "r²SCAN": {"forms": 6, "paths": 2}}, "forms": [{"form": "A", "Pd": {"neighbours_A": {"Cu": [2.53, 2.53, 2.54, 2.54, 2.56, 2.57, 2.6, 2.6, 2.6, 2.6, 2.62]}, "next_atom_beyond_those_A": 3.48, "Voronoi_volume_A3": 13.0, "from_the_nearest_Cu_site_A": 0.09, "Bader_charge_e": -0.39}, "emptiest_Cu_site_before_it_was_emptied": {"neighbours_A": {"Cu": [2.53, 2.53, 2.53, 2.53, 2.53, 2.53, 2.53, 2.53, 2.53, 2.53, 2.53, 2.53]}, "next_atom_beyond_those_A": 3.58, "Voronoi_volume_A3": 11.4}, "nearest_atom_to_that_site_now_A": 2.44, "Pd_to_that_A": 2.44, "over_the_lowest_form_eV": {"r²SCAN": 0.0}}, {"form": "B", "Pd": {"neighbours_A": {"Cu": [2.57, 2.57, 2.57, 2.57, 2.57, 2.57, 2.57, 2.58, 2.58, 2.58, 2.58, 2.58]}, "next_atom_beyond_those_A": 3.57, "Voronoi_volume_A3": 12.1, "from_the_nearest_Cu_site_A": 0.01, "Bader_charge_e": -0.41}, "emptiest_Cu_site_before_it_was_emptied": {"neighbours_A": {"Cu": [2.53, 2.53, 2.53, 2.53, 2.53, 2.53, 2.53, 2.53, 2.53, 2.53, 2.53, 2.53]}, "next_atom_beyond_those_A": 3.58, "Voronoi_volume_A3": 11.4}, "nearest_atom_to_that_site_now_A": 2.48, "Pd_to_that_A": 6.68, "over_the_lowest_form_eV": {"r²SCAN": 0.02}}, {"form": "C", "Pd": {"neighbours_A": {"Cu": [2.56, 2.56, 2.56, 2.56, 2.57, 2.57, 2.57, 2.57, 2.57, 2.57, 2.57, 2.57]}, "next_atom_beyond_those_A": 3.57, "Voronoi_volume_A3": 12.0, "from_the_nearest_Cu_site_A": 0.01, "Bader_charge_e": -0.43}, "emptiest_Cu_site_before_it_was_emptied": {"neighbours_A": {"Cu": [2.53, 2.53, 2.53, 2.53, 2.53, 2.53, 2.53, 2.53, 2.53, 2.53, 2.53, 2.53]}, "next_atom_beyond_those_A": 3.58, "Voronoi_volume_A3": 11.4}, "nearest_atom_to_that_site_now_A": 2.5, "Pd_to_that_A": 3.57, "over_the_lowest_form_eV": {"r²SCAN": 0.04}}], "lowest_form_over_the_lowest_state_of_Pd_here_eV": {"r²SCAN": 1.12, "PBEsol": 1.23, "RPBE": 0.98}, "main_hops": [{"hop": 1, "between_forms": ["A", "A"], "atoms_that_move_A": [["Pd", 2.36]], "Pd_at_the_top": {"neighbours_A": {"Cu": [2.42, 2.42, 2.42, 2.42, 2.74, 2.74, 2.74, 2.74]}, "next_atom_beyond_those_A": 3.29, "Voronoi_volume_A3": 15.0, "Bader_charge_e": -0.29}, "top_over_its_two_ends_eV": {"r²SCAN": [0.95, 0.95]}, "top_over_the_lowest_form_eV": {"r²SCAN": 0.95}}], "lowest_route_in_any_direction": {"hops_in_a_repeat": 5, "repeat_A": 2.53, "highest_hop": 1, "migration_barrier_eV": {"r²SCAN": 0.95, "PBEsol": 0.98, "RPBE": 0.84}}}, {"defect": "Pd as an interstitial, or on a site beside an interstitial Cu atom", "not_calculated": "The learned potential put this defect's forms, and any routes that it found, over 1 eV above another's."}], "at_the_boundary": [{"defect": "Pd on a site", "searched": {"PET-MAD": {"starts": 15, "forms": 3}, "r²SCAN": {"forms": 3}}, "forms": [{"form": "A", "Pd": {"height_A": 4.12, "neighbours_A": {"Cu": [2.56, 2.57, 2.57, 2.57, 2.57, 2.57, 2.57, 2.57, 2.57, 2.57, 2.57, 2.57]}, "next_atom_beyond_those_A": 3.57, "Voronoi_volume_A3": 12.0, "from_the_nearest_Cu_site_A": 0.01, "Bader_charge_e": -0.41}, "over_the_lowest_form_eV": {"r²SCAN": 0.0}}], "lowest_form_over_the_lowest_state_of_Pd_here_eV": {"r²SCAN": 0.0, "PBEsol": 0.0, "RPBE": 0.0}}, {"defect": "Pd in place of Cu, with one Cu vacancy", "searched": {"PET-MAD": {"starts": 59, "forms": 27, "paths": 46}, "r²SCAN": {"forms": 27, "paths": 3, "further_tops_looked_at": 4}}, "forms": [{"form": "A", "Pd": {"height_A": 0.08, "neighbours_A": {"Cu": [2.53, 2.54, 2.54, 2.54, 2.56, 2.57, 2.59, 2.59, 2.6, 2.61, 2.62]}, "next_atom_beyond_those_A": 3.47, "Voronoi_volume_A3": 13.1, "from_the_nearest_Cu_site_A": 0.09, "Bader_charge_e": -0.39}, "emptiest_Cu_site_before_it_was_emptied": {"height_A": 2.07, "neighbours_A": {"Cu": [2.53, 2.53, 2.53, 2.53, 2.53, 2.53, 2.53, 2.53, 2.53, 2.53, 2.53, 2.53]}, "next_atom_beyond_those_A": 3.57, "Voronoi_volume_A3": 11.4}, "nearest_atom_to_that_site_now_A": 2.44, "Pd_to_that_A": 2.44, "over_the_lowest_form_eV": {"r²SCAN": 0.0}}, {"form": "B", "Pd": {"height_A": 1.99, "neighbours_A": {"Cu": [2.53, 2.53, 2.54, 2.54, 2.56, 2.56, 2.59, 2.59, 2.6, 2.6, 2.62]}, "next_atom_beyond_those_A": 3.48, "Voronoi_volume_A3": 13.0, "from_the_nearest_Cu_site_A": 0.1, "Bader_charge_e": -0.39}, "emptiest_Cu_site_before_it_was_emptied": {"height_A": 0.0, "neighbours_A": {"Cu": [2.53, 2.53, 2.53, 2.53, 2.53, 2.53, 2.53, 2.53, 2.53, 2.53, 2.53, 2.53]}, "next_atom_beyond_those_A": 3.58, "Voronoi_volume_A3": 11.4}, "nearest_atom_to_that_site_now_A": 2.43, "Pd_to_that_A": 2.43, "over_the_lowest_form_eV": {"r²SCAN": 0.01}}, {"form": "C", "Pd": {"height_A": 0.0, "neighbours_A": {"Cu": [2.56, 2.56, 2.57, 2.57, 2.58, 2.58, 2.58, 2.58, 2.58, 2.58, 2.58, 2.58]}, "next_atom_beyond_those_A": 3.56, "Voronoi_volume_A3": 12.1, "from_the_nearest_Cu_site_A": 0.02, "Bader_charge_e": -0.4}, "emptiest_Cu_site_before_it_was_emptied": {"height_A": 0.0, "neighbours_A": {"Cu": [2.53, 2.53, 2.53, 2.53, 2.53, 2.53, 2.53, 2.53, 2.53, 2.53, 2.53, 2.53]}, "next_atom_beyond_those_A": 3.58, "Voronoi_volume_A3": 11.4}, "nearest_atom_to_that_site_now_A": 2.47, "Pd_to_that_A": 4.37, "over_the_lowest_form_eV": {"r²SCAN": 0.03}}, {"form": "D", "Pd": {"height_A": 0.01, "neighbours_A": {"Cu": [2.56, 2.56, 2.56, 2.56, 2.57, 2.57, 2.57, 2.58, 2.58, 2.58, 2.58, 2.59]}, "next_atom_beyond_those_A": 3.55, "Voronoi_volume_A3": 12.0, "from_the_nearest_Cu_site_A": 0.02, "Bader_charge_e": -0.43}, "emptiest_Cu_site_before_it_was_emptied": {"height_A": 2.07, "neighbours_A": {"Cu": [2.53, 2.53, 2.53, 2.53, 2.53, 2.53, 2.53, 2.53, 2.53, 2.53, 2.53, 2.53]}, "next_atom_beyond_those_A": 3.57, "Voronoi_volume_A3": 11.4}, "nearest_atom_to_that_site_now_A": 2.49, "Pd_to_that_A": 3.56, "over_the_lowest_form_eV": {"r²SCAN": 0.05}}], "lowest_form_over_the_lowest_state_of_Pd_here_eV": {"r²SCAN": 1.12, "PBEsol": 1.24, "RPBE": 0.98}, "main_hops": [{"hop": 1, "between_forms": ["A", "B"], "atoms_that_move_A": [["Pd", 2.34]], "Pd_at_the_top": {"height_A": 1.03, "neighbours_A": {"Cu": [2.43, 2.43, 2.43, 2.43, 2.74, 2.74, 2.75, 2.75]}, "next_atom_beyond_those_A": 3.14, "Voronoi_volume_A3": 15.0, "Bader_charge_e": -0.29}, "top_over_its_two_ends_eV": {"r²SCAN": [0.88, 0.88]}, "top_over_the_lowest_form_eV": {"r²SCAN": 0.88}}], "lowest_route_along_[1-10]": {"hops_in_a_repeat": 6, "repeat_A": {"[1-10]": 1.26, "[11-2]": 2.19}, "highest_hop": 1, "migration_barrier_eV": {"r²SCAN": 0.88, "PBEsol": 0.91, "RPBE": 0.78}}, "lowest_route_along_[11-2]": {"hops_in_a_repeat": 6, "repeat_A": {"[1-10]": 1.26, "[11-2]": 2.19}, "highest_hop": 1, "migration_barrier_eV": {"r²SCAN": 0.88, "PBEsol": 0.91, "RPBE": 0.78}}}, {"defect": "Pd as an interstitial, or on a site beside an interstitial Cu atom", "not_calculated": "The learned potential put this defect's forms, and any routes that it found, over 1 eV above another's."}], "result": {"in the perfect crystal": {"carried_in_r²SCAN_by": "Pd in place of Cu, with one Cu vacancy", "activation_energy_eV": {"r²SCAN": 2.07, "PBEsol": 2.2, "RPBE": 1.82}}, "along [1-10]": {"carried_in_r²SCAN_by": "Pd in place of Cu, with one Cu vacancy", "activation_energy_eV": {"r²SCAN": 2.01, "PBEsol": 2.14, "RPBE": 1.77}}, "along [11-2]": {"carried_in_r²SCAN_by": "Pd in place of Cu, with one Cu vacancy", "activation_energy_eV": {"r²SCAN": 2.01, "PBEsol": 2.14, "RPBE": 1.77}}, "segregation_energy_eV_negative_if_bound": {"r²SCAN": 0.01, "PBEsol": 0.01, "RPBE": 0.0}, "easiest_top_over_the_lowest_state_in_the_perfect_crystal_eV": {"r²SCAN": 2.02, "PBEsol": 2.15, "RPBE": 1.77}, "easiest_direction_less_the_perfect_crystal_eV": {"r²SCAN": -0.06, "PBEsol": -0.06, "RPBE": -0.06}, "agreement": "The methods agree on the sign. In r²SCAN, PBEsol and RPBE the activation energy is lower along the boundary. They span 0.00 eV, or 0% of the largest.", "with_the_segregation_energy_counted": {"about": "That difference plus the segregation energy is the change in the activation energy of the flux of Pd, while it's dilute and in equilibrium with the perfect crystal. A strongly bound one soon fills its sites, and then gains less.", "easiest_direction_less_the_perfect_crystal_eV": {"r²SCAN": -0.05, "PBEsol": -0.05, "RPBE": -0.05}, "agreement": "In r²SCAN, PBEsol and RPBE the difference is within 0.05 eV of zero."}, "log10_rates": {"about": "The common logarithm of (kT/h) exp(−E/kT), per second, with that activation energy as E. The prefactor is assumed, and entropies and correlation are left out, so it may be off by a few powers of ten.", "at_100_C": {"easiest direction": {"r²SCAN": -14.3, "PBEsol": -16.0, "RPBE": -11.0, "spread": 5.0}, "perfect crystal": {"r²SCAN": -15.1, "PBEsol": -16.8, "RPBE": -11.7, "spread": 5.1}}, "at_400_C": {"easiest direction": {"r²SCAN": -1.9, "PBEsol": -2.9, "RPBE": -0.1, "spread": 2.8}, "perfect crystal": {"r²SCAN": -2.4, "PBEsol": -3.3, "RPBE": -0.5, "spread": 2.8}}}}, "structures": {"of": "Pd in place of Cu, with one Cu vacancy, at the boundary, relaxed in r²SCAN", "cell_A": [[7.5851, -4.3793, 0.0], [7.5851, 4.3793, 0.0], [0.0, 0.0, 24.7719]], "boundary_at_z_A": 12.39, "symbols": "Cu Cu Cu Cu Cu Cu Cu Cu Cu Cu Cu Cu Cu Cu Cu Cu Cu Cu Cu Cu Cu Cu Cu Cu Cu Cu Cu Cu Cu Cu Cu Cu Cu Cu Cu Cu Cu Cu Cu Cu Cu Cu Cu Cu Cu Cu Cu Cu Cu Cu Cu Cu Cu Cu Cu Cu Cu Cu Cu Cu Cu Cu Cu Cu Cu Cu Cu Cu Cu Cu Cu Cu Cu Cu Cu Cu Cu Cu Cu Cu Cu Cu Cu Cu Cu Cu Cu Cu Cu Cu Cu Cu Cu Cu Cu Cu Cu Cu Cu Cu Cu Cu Cu Cu Cu Cu Cu Cu Cu Cu Cu Cu Cu Cu Cu Cu Cu Cu Cu Cu Cu Cu Cu Cu Cu Cu Cu Cu Cu Cu Cu Cu Cu Cu Cu Cu Cu Cu Cu Cu Cu Cu Pd", "lowest_form_A": [[1.26, 0.0, 0.0], [3.79, -0.0, 0.0], [5.06, 2.19, 0.0], [5.06, -2.19, 0.0], [6.32, -0.0, 0.0], [7.58, 2.19, 0.0], [7.58, -2.19, 0.0], [8.85, 0.0, 0.0], [10.11, 2.19, 0.0], [10.11, -2.19, 0.0], [11.38, -0.0, 0.0], [13.91, -0.0, 0.0], [1.26, 1.46, 2.07], [2.52, 0.73, 4.14], [1.25, -0.0, 6.2], [1.26, 1.45, 8.27], [2.55, 0.75, 14.47], [1.27, 1.47, 16.52], [1.27, 0.01, 18.58], [2.53, 0.73, 20.64], [1.26, 1.46, 22.7], [3.79, 1.46, 2.07], [5.05, 0.73, 4.14], [3.78, 0.0, 6.21], [3.76, 1.45, 8.28], [5.02, 0.74, 10.32], [3.83, 0.03, 12.38], [5.07, 0.74, 14.46], [3.8, 1.47, 16.52], [3.8, 0.01, 18.58], [5.06, 0.73, 20.64], [3.79, 1.46, 22.7], [5.05, 3.65, 2.07], [6.31, 2.92, 4.13], [5.04, 2.19, 6.2], [5.04, 3.65, 8.26], [6.31, 2.92, 10.32], [5.06, 2.21, 12.38], [6.33, 2.93, 14.45], [5.07, 3.66, 16.51], [5.06, 2.2, 18.58], [6.32, 2.92, 20.64], [5.06, 3.65, 22.7], [5.05, -0.73, 2.07], [6.32, -1.46, 4.13], [5.05, -2.19, 6.19], [5.04, -0.73, 8.26], [6.3, -1.45, 10.31], [5.04, -2.17, 12.38], [6.32, -1.45, 14.45], [5.06, -0.72, 16.51], [5.06, -2.18, 18.58], [6.32, -1.46, 20.64], [5.06, -0.73, 22.7], [6.32, 1.46, 2.07], [7.58, 0.73, 4.13], [6.31, -0.01, 6.2], [6.3, 1.45, 8.26], [7.57, 0.71, 10.31], [6.31, 0.02, 12.38], [7.59, 0.74, 14.45], [6.33, 1.47, 16.51], [6.32, 0.01, 18.57], [7.59, 0.73, 20.64], [6.32, 1.46, 22.7], [7.58, 3.65, 2.07], [8.84, 2.92, 4.13], [7.57, 2.18, 6.19], [7.57, 3.65, 8.24], [8.83, 2.9, 10.26], [7.58, 2.17, 12.37], [8.86, 2.92, 14.46], [7.59, 3.66, 16.51], [7.59, 2.2, 18.58], [8.85, 2.92, 20.64], [7.59, 3.65, 22.7], [7.58, -0.73, 2.07], [8.84, -1.46, 4.13], [7.58, -2.19, 6.19], [7.58, -0.75, 8.26], [8.85, -1.5, 10.32], [7.56, -2.15, 12.37], [8.85, -1.46, 14.44], [7.59, -0.72, 16.51], [7.59, -2.18, 18.58], [8.85, -1.46, 20.64], [7.58, -0.73, 22.7], [8.85, 1.46, 2.07], [10.11, 0.73, 4.13], [8.84, -0.0, 6.19], [8.83, 1.45, 8.24], [10.1, 0.72, 10.31], [8.84, -0.0, 12.38], [10.12, 0.74, 14.45], [8.85, 1.47, 16.51], [8.85, 0.01, 18.57], [10.12, 0.73, 20.64], [8.85, 1.46, 22.7], [10.11, 3.65, 2.07], [11.37, 2.92, 4.13], [10.1, 2.19, 6.19], [10.1, 3.66, 8.27], [11.34, 2.96, 10.32], [10.12, 2.17, 12.37], [11.38, 2.93, 14.45], [10.12, 3.66, 16.52], [10.12, 2.2, 18.58], [11.38, 2.92, 20.64], [10.12, 3.65, 22.7], [10.11, -0.73, 2.07], [11.37, -1.46, 4.14], [10.1, -2.19, 6.2], [10.1, -0.74, 8.26], [11.36, -1.48, 10.32], [10.14, -2.14, 12.38], [11.39, -1.45, 14.46], [10.12, -0.72, 16.51], [10.12, -2.18, 18.58], [11.38, -1.45, 20.64], [10.11, -0.73, 22.7], [11.37, 1.46, 2.07], [12.63, 0.73, 4.13], [11.36, 0.0, 6.2], [11.36, 1.47, 8.26], [12.62, 0.74, 10.31], [11.38, 0.01, 12.38], [12.64, 0.74, 14.45], [11.38, 1.47, 16.51], [11.38, 0.01, 18.57], [12.64, 0.73, 20.64], [11.38, 1.46, 22.7], [13.9, 1.46, 2.07], [15.16, 0.73, 4.13], [13.89, -0.01, 6.19], [13.89, 1.46, 8.24], [15.14, 0.74, 10.26], [13.88, 0.02, 12.38], [15.17, 0.75, 14.46], [13.91, 1.47, 16.51], [13.91, 0.01, 18.58], [15.17, 0.74, 20.64], [13.91, 1.46, 22.7], [1.3, 0.03, 12.31]], "top_of_the_easiest_route_A": [[1.26, 0.0, 0.0], [3.79, 0.0, 0.0], [5.06, 2.19, 0.0], [5.06, -2.19, 0.0], [6.32, 0.0, 0.0], [7.58, 2.19, 0.0], [7.58, -2.19, 0.0], [8.85, 0.0, 0.0], [10.11, 2.19, 0.0], [10.11, -2.19, 0.0], [11.38, 0.0, 0.0], [13.91, 0.0, 0.0], [1.25, 1.45, 2.07], [2.5, 0.72, 4.14], [1.21, -0.02, 6.2], [1.21, 1.42, 8.29], [2.58, 0.77, 14.4], [1.32, 1.49, 16.49], [1.3, 0.03, 18.57], [2.55, 0.75, 20.64], [1.27, 1.47, 22.7], [3.78, 1.45, 2.07], [5.02, 0.71, 4.14], [3.74, -0.02, 6.22], [3.71, 1.42, 8.32], [4.98, 0.72, 10.35], [4.01, 0.01, 12.5], [5.13, 0.78, 14.51], [3.83, 1.49, 16.52], [3.83, 0.02, 18.58], [5.08, 0.75, 20.65], [3.8, 1.47, 22.71], [5.04, 3.64, 2.07], [6.28, 2.9, 4.13], [5.0, 2.16, 6.21], [4.98, 3.62, 8.27], [6.25, 2.89, 10.32], [5.11, 2.24, 12.42], [6.39, 2.97, 14.45], [5.11, 3.68, 16.53], [5.09, 2.22, 18.59], [6.34, 2.94, 20.64], [5.07, 3.66, 22.7], [5.04, -0.74, 2.07], [6.29, -1.48, 4.13], [5.0, -2.2, 6.18], [4.99, -0.74, 8.27], [6.26, -1.47, 10.31], [5.12, -2.16, 12.38], [6.38, -1.42, 14.45], [5.11, -0.7, 16.52], [5.1, -2.17, 18.58], [6.35, -1.44, 20.64], [5.07, -0.72, 22.7], [6.3, 1.45, 2.07], [7.55, 0.71, 4.12], [6.28, -0.03, 6.2], [6.25, 1.42, 8.27], [7.53, 0.66, 10.3], [6.42, 0.03, 12.4], [7.65, 0.8, 14.46], [6.37, 1.5, 16.53], [6.36, 0.03, 18.59], [7.61, 0.75, 20.64], [6.33, 1.47, 22.7], [7.57, 3.64, 2.07], [8.81, 2.9, 4.13], [7.52, 2.16, 6.18], [7.5, 3.61, 8.22], [8.72, 2.76, 10.2], [7.64, 2.27, 12.36], [8.9, 2.99, 14.41], [7.64, 3.69, 16.5], [7.62, 2.22, 18.58], [8.88, 2.94, 20.64], [7.6, 3.66, 22.7], [7.57, -0.74, 2.07], [8.82, -1.48, 4.13], [7.54, -2.22, 6.19], [7.54, -0.78, 8.25], [8.83, -1.53, 10.34], [7.66, -2.2, 12.37], [8.88, -1.41, 14.47], [7.63, -0.68, 16.52], [7.62, -2.16, 18.57], [8.87, -1.44, 20.64], [7.6, -0.72, 22.7], [8.83, 1.45, 2.07], [10.08, 0.72, 4.13], [8.8, -0.03, 6.18], [8.78, 1.4, 8.2], [10.06, 0.7, 10.31], [8.88, 0.07, 12.38], [10.16, 0.78, 14.45], [8.9, 1.5, 16.51], [8.88, 0.03, 18.58], [10.14, 0.75, 20.64], [8.86, 1.47, 22.7], [10.1, 3.64, 2.07], [11.34, 2.91, 4.13], [10.06, 2.18, 6.19], [10.04, 3.64, 8.29], [11.29, 2.97, 10.34], [10.13, 2.29, 12.37], [11.43, 2.94, 14.47], [10.16, 3.69, 16.5], [10.15, 2.22, 18.57], [11.4, 2.94, 20.64], [10.12, 3.66, 22.7], [10.1, -0.74, 2.07], [11.34, -1.48, 4.14], [10.06, -2.22, 6.22], [10.06, -0.77, 8.27], [11.32, -1.5, 10.35], [10.22, -1.98, 12.5], [11.45, -1.4, 14.51], [10.16, -0.69, 16.53], [10.15, -2.16, 18.58], [11.4, -1.44, 20.65], [10.12, -0.72, 22.7], [11.36, 1.46, 2.07], [12.6, 0.72, 4.12], [11.32, -0.01, 6.2], [11.3, 1.46, 8.25], [12.54, 0.74, 10.3], [11.44, 0.1, 12.4], [12.72, 0.77, 14.46], [11.43, 1.49, 16.52], [11.41, 0.03, 18.59], [12.67, 0.75, 20.64], [11.39, 1.47, 22.7], [13.89, 1.45, 2.07], [15.14, 0.71, 4.13], [13.84, -0.03, 6.18], [13.8, 1.45, 8.2], [14.96, 0.72, 10.2], [13.98, 0.04, 12.36], [15.24, 0.76, 14.41], [13.96, 1.49, 16.51], [13.95, 0.03, 18.58], [15.2, 0.75, 20.64], [13.92, 1.47, 22.7], [1.9, 0.38, 11.36]]}, "run_times": ["search for forms and paths on the learned potential PET-MAD, 11 runs (107 to 144 atoms): 2 to 4,101 s each on 8 vCPUs (AMD EPYC, Intel Xeon).", "search for forms and paths on the learned potential PET-MAD, 2 runs (143 to 145 atoms): 320 to 7,521 s each on 16 vCPUs (AMD EPYC).", "force constants on the learned potential PET-MAD, from which DFT's optimiser starts, 11 runs (143 to 144 atoms): 66 to 206 s each on 8 vCPUs (AMD EPYC, Intel Xeon).", "r²SCAN relaxations of forms, paths and saddles in the DFT code, 12 runs (143 to 144 atoms): 10 to 53 s each on one H100.", "r²SCAN single point, with a search for lower electronic states, in the DFT code, 11 runs (107 to 144 atoms): 32 to 60 s each on one H100.", "PBEsol stresses of the perfect crystal, for its lattice, in the DFT code (1 atoms): 4 s on 16 vCPUs (AMD EPYC).", "PBEsol single point, with a search for lower electronic states, in the DFT code, 4 runs (143 to 144 atoms): 23 to 35 s each on one H100.", "RPBE stresses of the perfect crystal, for its lattice, in the DFT code (1 atoms): 5 s on 16 vCPUs (AMD EPYC).", "RPBE single point, with a search for lower electronic states, in the DFT code, 4 runs (143 to 144 atoms): 24 to 27 s each on one H100.", "r²SCAN single point, with a search for lower electronic states, in the DFT code, 2 runs (108 to 144 atoms): 371 to 880 s each on 16 vCPUs (AMD EPYC).", "PBEsol single point, with a search for lower electronic states, in the DFT code (144 atoms): 567 s on 16 vCPUs (AMD EPYC).", "RPBE single point, with a search for lower electronic states, in the DFT code (144 atoms): 441 s on 16 vCPUs (AMD EPYC).", "r²SCAN relaxations of forms, paths and saddles in the DFT code, 8 runs (107 to 108 atoms): 165 to 440 s each on 8 vCPUs (AMD EPYC, AMD EPYC 9755).", "PBEsol single point, with a search for lower electronic states, in the DFT code, 5 runs (107 to 108 atoms): 311 to 649 s each on 8 vCPUs (AMD EPYC, AMD EPYC 9755).", "RPBE single point, with a search for lower electronic states, in the DFT code, 5 runs (107 to 108 atoms): 339 to 712 s each on 8 vCPUs (AMD EPYC, AMD EPYC 9755)."]}